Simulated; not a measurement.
{"property": "ideal shear strength", "host": "Al3Sc", "host_structure": "L1₂", "load": "shear on (1 1 1) along [1 1 -2]", "series": ["Ideal strengths of L1₂ Al3Sc", "The ideal strength of L1₂ crystals in shear on (1 1 1) along [1 1 -2]"], "definition": "The crystal's (1 1 1) planes, whose normal is z, are sheared evenly towards [1 1 -2], which is x, with its atoms and the other five stresses relaxed. The ideal strength is the first peak of the true stress against the engineering strain, along a path that keeps the cell's periodicity and the symmetry that the load leaves. It is an upper bound for a crystal with no defects, and real ones usually fail far below it.", "method": "r²SCAN, PBEsol and RPBE each relaxed the crystal and followed its own path, in VASP 6.6.1 (a patched build), in a cell of 4 atoms with 2,662 k-points and Methfessel–Paxton smearing of 0.2 eV. All values are from plane waves to 600 eV and the PAW datasets Al and Sc_sv_GW. Stresses were corrected for the basis's Pulay stress. An optimiser of ours relaxed whatever the load's symmetry leaves free, until what was left should change the stress by about 1% or 0.02 GPa, though a point, even the peak, can be some 6% high where the crystal is about to give way. The highest point was then nudged, within that symmetry, and relaxed again more tightly. A fall of under 2% or 0.12 GPa isn't counted as a peak. The peak is the highest calculated point, so its strain can be off by half a step, and its stress can be about 2% low. The runs had no spin, and at the highest stress a start from parallel moments found no lower state. r²SCAN's path was tested near its highest stress, and further back if it was unstable there. The test took the phonons by finite displacements (Phonopy), at the 8 wavevectors of a supercell of 32 atoms with 128 k-points, and long waves in every direction from the elastic constants under that stress. It misses instabilities at other wavevectors, and any that has healed by that strain. Wavevectors are in the conventional cell's reciprocal vectors. There is no spin–orbit coupling, zero-point motion or temperature.", "known_errors": "On the cases calculated so far, the main method missed its check against published measurements, most of them taken from abstracts or at second hand: a crystal's lowest limit in shear differed from the stress at an indenter's first pop-in by 38% (1.9 GPa) at the median of 22 crystals, and was the higher in 12, and the order was right in 83% of the pairs whose measurements differ by over 30%. In a sample of cases, a finer k-mesh with less smearing moved most peaks by under 1%, but several metals' by up to 7%. Where a curve pauses, the mesh can also decide whether that pause counts as the first peak, and so change the value severalfold. Single points in a second code, our DFT code, on the same structures gave most peak stresses within 2%, and all over 1 GPa within 6%. A metal's first slope is less certain than its peak. ", "peak_stress_GPa": {"r2SCAN": 7.26, "PBEsol": 6.72, "RPBE": 5.93}, "agreement": "The methods span 1.33 GPa, or 20% of their mean size.", "strain_at_the_peak_percent": {"r2SCAN": 21.0, "PBEsol": 19.9, "RPBE": 21.0}, "how_the_path_ends": {"r2SCAN, PBEsol and RPBE": "The stress passes through a smooth peak."}, "earlier_instability": "In r²SCAN no tested phonon or long wave is clearly unstable at a strain of 17.5%, where the stress is 98% of its highest.", "peak_stress_over_modulus_under_this_load_r2SCAN": 0.086, "unstrained_crystal": {"space_group": "Pm-3m (221)", "conventional_cell_to_which_the_indices_refer": {"r2SCAN": {"a_ang": 4.083}, "PBEsol": {"a_ang": 4.073}, "RPBE": {"a_ang": 4.136}}, "modulus_under_this_load_from_the_elastic_constants_r2SCAN_GPa": 85, "the_same_from_a_parabola_through_the_path's_first_three_points_r2SCAN_GPa": 86, "structure_r2SCAN": {"cell_ang": [[1.667, -2.887, 2.357], [1.667, 2.887, 2.357], [-3.334, 0.0, 2.357]], "atoms_ang": ["Al -0.833 1.443 2.357", "Al -0.833 -1.443 2.357", "Al 1.667 0.000 2.357", "Sc 0.000 0.000 0.000"]}}, "path_r2SCAN": {"columns": ["strain_percent", "stress_GPa", "energy_meV_per_atom", "volume_change_percent", "strain_along_z_percent", "the_Al–Sc_bond_that_stretches_most_ang"], "rows": ["0.0 | 0.0 | 0.0 | 0.0 | 0.0 | 2.887", "1.4 | 1.17 | 0.9 | 0.0 | 0.0 | 2.906", "3.5 | 2.8 | 5.3 | 0.1 | 0.1 | 2.937", "7.0 | 5.02 | 20.1 | 0.3 | 0.4 | 2.992", "10.5 | 6.36 | 41.5 | 0.7 | 1.1 | 3.054", "14.0 | 6.66 | 65.7 | 1.3 | 2.1 | 3.125", "17.5 | 7.09 | 91.0 | 1.9 | 3.0 | 3.194", "21.0 | 7.26 | 117.5 | 2.5 | 3.7 | 3.262", "22.8 | 7.1 | 130.8 | 2.8 | 4.1 | 3.296", "24.5 | 6.54 | 143.7 | 3.0 | 4.4 | 3.326"]}, "tests_of_stability_r2SCAN": {"columns": ["strain_percent", "lowest_phonon", "stiffness_of_the_softest_long_wave_GPa"], "rows": ["17.5 | 1.41 THz at q = (0.5, 0.5, 0.5) | 11.3"]}, "path_PBEsol_strain_percent_and_stress_GPa": "0.0 0.0; 1.4 1.09; 3.5 2.62; 7.0 4.71; 10.5 5.98; 12.2 6.21; 13.1 6.24; 14.0 6.27; 17.5 6.57; 19.9 6.72; 21.0 6.71; 22.8 6.49; 24.5 5.93", "path_RPBE_strain_percent_and_stress_GPa": "0.0 0.0; 1.4 0.98; 3.5 2.36; 7.0 4.21; 10.5 5.19; 12.2 5.27; 14.0 5.35; 17.5 5.76; 21.0 5.93; 22.8 5.82; 24.5 5.43", "at_the_highest_stress_r2SCAN": {"space_group": "C2/m (12)", "stresses_xx_yy_zz_yz_xz_xy_GPa_tension_positive": [0.0, -0.01, 0.0, 0.0, 7.26, 0.0], "bonds_in_the_cell_with_their_lengths_unstrained_and_here_ang": ["2 Al–Al: 2.89 to 3.26", "2 Al–Sc: 2.89 to 3.26", "4 Al–Sc: 2.89 to 2.88", "4 Al–Al: 2.89 to 2.88", "2 Al–Al: 2.89 to 2.86", "2 Al–Sc: 2.89 to 2.86", "4 Al–Al: 2.89 to 2.85", "4 Al–Sc: 2.89 to 2.85"], "structure": {"cell_ang": [[2.159, -2.858, 2.446], [2.159, 2.858, 2.446], [-2.833, 0.0, 2.446]], "atoms_ang": ["Al -0.337 1.429 2.446", "Al -0.337 -1.429 2.446", "Al 2.159 0.000 2.446", "Sc 0.000 0.000 0.000"]}}, "run_times": ["r²SCAN relaxation of the crystal, in VASP (4 atoms): 341 s on 16 vCPUs (AMD EPYC).", "r²SCAN relaxations along the path, in VASP, 2 runs (4 atoms): 1,058 to 1,210 s each on 16 vCPUs (AMD EPYC).", "r²SCAN single point at the peak, and a trial of moments, in VASP (4 atoms): 470 s on 16 vCPUs (AMD EPYC).", "r²SCAN phonons and stiffness of the unstrained crystal, in VASP (32 atoms): 1,133 s on 32 vCPUs (AMD EPYC).", "r²SCAN phonons and stiffness of the strained crystal, in VASP (32 atoms): 9,005 s on 32 vCPUs (AMD EPYC).", "PBEsol relaxation of the crystal, in VASP (4 atoms): 27 s on 16 vCPUs (AMD EPYC).", "PBEsol relaxations along the path, in VASP (4 atoms): 924 s on 16 vCPUs (AMD EPYC).", "RPBE relaxation of the crystal, in VASP (4 atoms): 42 s on 16 vCPUs (Intel Xeon).", "RPBE relaxations along the path, in VASP (4 atoms): 772 s on 16 vCPUs (AMD EPYC)."]}